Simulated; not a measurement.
{"material": "amorphous Al₅₄Si₄₆ oxynitride with 5% N", "family": "silicate, aluminate and oxynitride glasses", "design": {"Al": 54, "Mg": 0, "Sr": 0, "La": 0, "Y": 0, "Sc": 0, "Ta": 0, "Ti": 0, "nitrogen": 5}, "nominal_atomic_percent": {"Al": 20.09, "Si": 17.11, "O": 59.66, "N": 3.14}, "method": "One small cell of this glass, which a learned potential quenched from the melt. r²SCAN in the DFT code relaxed the atoms without spin, in a cell whose volume the potential had set, and HSE06 was run on the result. A gap lies between a cell's highest filled and lowest empty levels at Γ, so tail and defect states count. The formation energy is from the elements' crystals and O₂ and N₂ molecules, with no correction. The quench is many orders of magnitude faster than any real melt's, and the glass has no hydrogen or pores, so a deposited film may be denser or lighter. This composition may crystallise, unmix or lose nitrogen when it is really melted.", "check_against_measurements": "None of these values has been checked against measurements.", "atoms_in_the_cell": {"Al": 16, "N": 2, "O": 47, "Si": 13}, "shows_crystalline_order": false, "formation_energy_ev_per_atom": -2.913, "r2scan_gap_ev": 3.891, "hse06_gap_ev": 4.881, "relaxation": {"converged": true, "steps": 7, "energy_change_ev": -0.116, "largest_force_left_ev_per_angstrom": 0.047}, "structure_from_the_learned_potential": {"cubic_cell_side_angstrom": 10.028, "positions_angstrom": {"Al": [[4.958, 8.155, 7.311], [6.68, 5.945, 5.15], [2.879, 4.752, 0.396], [3.951, 8.702, 4.164], [2.762, 9.032, 9.542], [5.47, 3.334, 1.499], [4.139, 5.574, 6.7], [4.686, 0.842, 2.608], [2.142, 5.913, 4.811], [5.503, 0.559, 9.274], [4.835, 3.68, 4.42], [2.553, 1.48, 4.795], [8.299, 5.396, 7.598], [7.169, 8.707, 3.498], [0.052, 9.853, 8.465], [9.27, 7.683, 6.225]], "N": [[8.377, 3.616, 7.21], [4.661, 1.487, 0.758]], "O": [[5.581, 1.631, 7.876], [0.889, 7.929, 5.739], [8.013, 9.049, 2.092], [4.373, 9.21, 8.766], [3.555, 8.554, 6.026], [7.015, 0.023, 9.873], [3.287, 0.284, 3.631], [3.987, 2.31, 5.666], [6.02, 6.625, 0.824], [4.687, 4.096, 7.356], [7.534, 1.355, 5.865], [6.296, 9.183, 6.898], [7.181, 3.42, 1.253], [1.639, 8.92, 8.053], [9.872, 6.327, 7.725], [1.501, 2.584, 4.013], [1.757, 0.428, 5.902], [0.916, 3.93, 7.687], [2.061, 5.706, 9.241], [3.186, 2.166, 8.386], [2.473, 3.128, 0.696], [6.549, 4.041, 5.171], [9.527, 9.266, 9.962], [8.074, 8.851, 5.008], [2.638, 8.073, 0.959], [4.742, 4.565, 0.122], [9.975, 1.48, 8.083], [5.022, 2.482, 3.126], [3.722, 4.99, 4.91], [6.809, 6.849, 3.535], [9.704, 3.676, 2.258], [2.703, 5.588, 1.902], [5.577, 9.523, 3.555], [2.458, 7.453, 3.779], [8.82, 1.377, 1.301], [7.028, 5.661, 8.706], [4.499, 7.406, 2.717], [2.185, 0.528, 0.07], [2.338, 5.972, 6.682], [5.381, 4.821, 2.746], [8.927, 9.209, 7.197], [9.313, 3.483, 9.721], [5.345, 6.719, 5.997], [0.731, 5.084, 4.306], [8.968, 3.105, 4.599], [8.097, 6.346, 6.063], [4.647, 6.615, 8.362]], "Si": [[1.949, 8.962, 6.395], [5.72, 6.34, 2.37], [7.625, 9.819, 6.3], [7.862, 2.983, 5.748], [5.635, 5.825, 9.447], [4.378, 2.529, 7.329], [9.653, 3.023, 8.187], [2.903, 7.125, 2.194], [8.73, 2.986, 1.143], [8.325, 9.924, 0.786], [1.269, 5.493, 7.88], [0.272, 3.611, 3.785], [3.085, 1.842, 10.016]]}}, "structure_relaxed_by_dft": {"cubic_cell_side_angstrom": 10.028, "positions_angstrom": {"Al": [[4.95, 8.191, 7.337], [6.672, 5.952, 5.131], [2.849, 4.752, 0.401], [3.949, 8.698, 4.182], [2.763, 9.061, 9.564], [5.49, 3.321, 1.491], [4.132, 5.578, 6.681], [4.668, 0.842, 2.616], [2.161, 5.853, 4.757], [5.532, 0.59, 9.286], [4.85, 3.636, 4.455], [2.534, 1.483, 4.797], [8.279, 5.377, 7.614], [7.175, 8.709, 3.5], [0.044, 9.85, 8.497], [9.273, 7.666, 6.276]], "N": [[8.401, 3.613, 7.2], [4.651, 1.488, 0.762]], "O": [[5.599, 1.665, 7.892], [0.868, 7.971, 5.752], [7.977, 9.076, 2.084], [4.373, 9.236, 8.779], [3.537, 8.578, 6.047], [7.055, 0.058, 9.84], [3.278, 0.279, 3.639], [3.978, 2.309, 5.678], [5.986, 6.652, 0.806], [4.68, 4.11, 7.35], [7.555, 1.352, 5.867], [6.288, 9.194, 6.889], [7.192, 3.383, 1.22], [1.641, 8.938, 8.068], [9.87, 6.303, 7.703], [1.517, 2.595, 3.984], [1.747, 0.46, 5.936], [0.941, 3.903, 7.685], [2.071, 5.701, 9.214], [3.19, 2.193, 8.414], [2.444, 3.131, 0.73], [6.56, 4.045, 5.175], [9.538, 9.224, 9.981], [8.075, 8.849, 5.01], [2.695, 8.092, 0.979], [4.713, 4.571, 0.115], [9.961, 1.466, 8.089], [5.037, 2.475, 3.135], [3.74, 4.964, 4.893], [6.821, 6.85, 3.518], [9.721, 3.677, 2.23], [2.684, 5.593, 1.914], [5.572, 9.509, 3.58], [2.453, 7.435, 3.781], [8.871, 1.376, 1.257], [7.009, 5.62, 8.724], [4.501, 7.393, 2.739], [2.146, 0.545, 0.077], [2.324, 5.939, 6.638], [5.409, 4.816, 2.728], [8.9, 9.194, 7.228], [9.335, 3.501, 9.704], [5.326, 6.733, 5.963], [0.72, 5.064, 4.288], [8.976, 3.082, 4.575], [8.063, 6.355, 6.087], [4.647, 6.629, 8.344]], "Si": [[1.931, 8.993, 6.415], [5.722, 6.342, 2.361], [7.628, 9.813, 6.299], [7.892, 2.976, 5.747], [5.612, 5.817, 9.446], [4.372, 2.533, 7.347], [9.67, 3.013, 8.186], [2.909, 7.122, 2.202], [8.751, 2.98, 1.117], [8.345, 9.933, 0.772], [1.274, 5.473, 7.859], [0.269, 3.593, 3.75], [3.063, 1.853, 0.008]]}}, "run_times": ["a learned potential's quench at 7 K/ps in LAMMPS, 4 melts to a run, 4 runs (398 to 403 atoms): 3,898 to 4,359 s each on 4 vCPUs (AMD EPYC).", "a learned potential's quench of 6 small cells in LAMMPS (78 atoms): 241 s on 4 vCPUs (AMD EPYC).", "r²SCAN relaxation, 6 runs (78 to 83 atoms): 22 to 132 s each on 16 vCPUs (AMD EPYC).", "r²SCAN single point, 6 runs (78 to 83 atoms): 7 to 15 s each on 16 vCPUs (AMD EPYC, Intel Xeon).", "HSE06 single point, 6 runs (78 to 83 atoms): 13 to 27 s each on 16 vCPUs (AMD EPYC)."]}